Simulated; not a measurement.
{"material": "R-3m NaErS₂(0001) on Fm-3m SrTe(100)", "family": "junctions of semiconductors and insulators", "design": {"substrate": "SrTe", "film": "NaErS2", "fit": 1}, "method": "One abrupt interface between two stoichiometric slabs in vacuum, at 0 K, with the film strained to the substrate. Indices are on the axes of each space group's standard setting. Each crystal was relaxed beforehand in r²SCAN+rVV10 in VASP. The learned potential PET-MAD ranked its faces and endings, and with D3 chose the arrangement, and but for magnetic metals and some other magnets set the film's thinning and inner displacements and each slab's far face, which DFT holds as they are. r²SCAN+rVV10 in our DFT code (PAW, 480 eV, dipole correction) relaxed up to 6 Å on each side of the interface, and the same atoms of each slab alone, for up to three pairs of endings. The values are those of the pair with the highest work of separation less the cost of its two cuts, which is the potential's less what the bare slabs gain in DFT. Band edges are those of the unstrained bulk crystals in HSE06, plus any spin–orbit shift from r²SCAN in VASP, lined up by the atoms' potentials in each slab's middle, and followed to the interface along any field there.", "check_against_measurements": {"summary": "The valence offsets were compared with published measurements on 103 pairs, whatever face was measured, and the conduction offsets on 40, many of them derived from measured gaps. They were 0.91 and 0.93 eV off (root mean square). Half of the valence offsets were within 0.38 eV, but 19 missed by over 1 eV, and the worst by 3.9 eV. Sorted afterwards, those with a face that is said to be made neutral by a partly filled plane, or with a warning of a field, did no better than predicting no change, and those with a gap of over 6 eV were about 1.2 eV off. The work and the dipole are unchecked. About a fifth of the library was added after this comparison: most of its magnets, ordered alloys and semimetals, every crystal of over 24 atoms, and those with Pr, Nd or a noble gas.", "properties": {"valence offset": {"bar": "missed, with a mean error in a change of 0.92 eV, against a bar of 0.35 and 1.76 for predicting no change", "least_change_taken_as_resolved": "0.95 eV"}, "conduction offset": {"bar": "missed, with a mean error in a change of 0.70 eV, against a bar of 0.35 and 1.42 for predicting no change", "least_change_taken_as_resolved": "0.95 eV"}}}, "known_limit": "Where our DFT code holds a lanthanide's 4f shell in the core, it uses pslibrary's PAW files with an added f projector. That projector was set by agreement with VASP, so a repeat in VASP isn't wholly independent. Our DFT code often warns that a k-mesh, which is shifted off Γ, lacks the crystal's symmetry. For 107 bulk crystals with that warning, the HSE06 gaps were within 0.1 eV of VASP's. Its effect on the slabs is untested.", "warnings": ["The 4f electrons of Er are held in the core, as for a trivalent atom, by pslibrary's PAW files with an added f projector that was set by agreement with VASP.", "Nothing tests how far the two crystals would react in time, or whether this interface could be grown. Other faces, endings or oxygen contents can give very different values."], "caution": "Some of these results are doubtful; see the notes after them.", "substrate": {"formula": "SrTe", "space_group": "Fm-3m", "lattice_lengths_A": [6.679, 6.679, 6.679], "face": "(100)", "cells_in_the_ending": 1, "outer_planes_before_relaxing": "SrTe, SrTe at 3.3 Å", "on_the_relaxed_bare_face": "each element's outermost atom lies at a depth of 0.0 Å for Te and 0.1 Å for Sr", "hse06_gap_eV": 2.2, "r2scan_rvv10_gap_without_spin_orbit_coupling_eV": 2.1, "spin_orbit_coupling_included": true, "bare_ionisation_energy_eV": 4.61, "bare_electron_affinity_eV": 2.42}, "film": {"formula": "NaErS2", "space_group": "R-3m", "lattice_lengths_A": [3.914, 3.914, 19.637], "face": "(0001)", "cells_in_the_ending": 2, "outer_planes_before_relaxing": "Na, S₂ at 1.8 Å", "on_the_relaxed_bare_face": "each element's outermost atom lies at a depth of 0.0 Å for Na, 1.4 Å for S and 2.8 Å for Er", "note": "The lattice lengths are the unstrained crystal's, and the bare levels the strained film's.", "hse06_gap_eV": 3.14, "r2scan_rvv10_gap_without_spin_orbit_coupling_eV": 2.64, "spin_orbit_coupling_included": true, "bare_ionisation_energy_eV": 3.69, "bare_electron_affinity_eV": 0.55}, "fit": "10 cells of NaErS₂(0001) on 6 of SrTe(100), with [1-540] along [01-3], in 133.8 Å² and 192 atoms; the film is strained by +2.4% and −1.5% in the plane and −0.3% along its normal", "values": {"valence_offset_eV": -0.41, "conduction_offset_eV": 0.53, "work_of_separation_J_per_m2": 0.34, "shortest_distance_across_A": 2.96, "interface_dipole_eV": -1.33, "alignment": "straddling (type I), with the lower conduction edge in SrTe and the higher valence edge in SrTe"}, "standard_errors": {}, "definitions": {"valence_offset_eV": "The film's valence edge less the substrate's.", "conduction_offset_eV": "The film's conduction edge less the substrate's.", "work_of_separation_J_per_m2": "The energy to part the interface into two relaxed slabs, with the film still strained.", "shortest_distance_across_A": "The shortest distance between an atom of the substrate and one of the film.", "interface_dipole_eV": "How far joining raises the film's levels against the substrate's, from where a common vacuum level puts them."}, "search": ["the learned potential PET-MAD, with D3's dispersion, relaxed 32 placings, and has a work of separation of 0.38 J/m² for this one", "SrTe ends, before relaxing and in one cell of its face, in SrTe, SrTe at 3.3 Å", "NaErS₂(0001) is made neutral by a partly filled outer plane, and ends, before relaxing and in 2 cells of its face, in Na, S₂ at 1.8 Å", "the potential has no spin, and was given Y in place of Er"], "other_endings": [], "bonding": "shortest distance across 2.96 Å (Na–Te, the film's atom first); contacts within 1.17 times their covalent radii and 0.7 Å of both atoms' shortest: Na–Te 4.5 per nm² at 2.96–3.50 Å, S–Sr 1.5 per nm² at 3.20–3.41 Å, Na–Sr 4.5 per nm² at 3.39–3.56 Å", "structure": {"cell_A": [[4.723, 9.446, 0.0], [-9.446, 9.446, 0.0], [0.0, 0.0, 51.2]], "symbols": "Sr Te Sr Te Sr Te Sr Te Sr Te Sr Te Sr Te Sr Te Sr Te Sr Te Sr Te Sr Te Sr Te Sr Te Sr Te Sr Te Sr Te Sr Te Sr Te Sr Te Sr Te Sr Te Sr Te Sr Te Sr Te Sr Te Sr Te Sr Te Sr Te Sr Te Sr Te Sr Te Sr Te Sr Te Sr Te Sr Te Na S S Er Er S S Na Na S S Er Er S S Na Na S S Er Er S S Na Na S S Er Er S S Na Na S S Er Er S S Na Na S S Er Er S S Na Na S S Er Er S S Na Na S S Er Er S S Na Na S S Er Er S S Na Na S S Er Er S S Na Na S S Er Er S S Na Na S S Er Er S S Na Na S S Er Er S S Na Na S S Er Er S S Na Na S S Er Er S S Na", "substrate_atoms": 72, "positions_from_the_learned_potential_A": [[-2.36, 7.09, 6.68], [-4.72, 4.73, 6.55], [-4.72, 4.73, 9.89], [-2.36, 7.09, 9.93], [-2.36, 7.08, 13.24], [-4.72, 4.72, 13.24], [-4.72, 4.72, 16.58], [-2.36, 7.08, 16.58], [-2.33, 7.02, 19.89], [-0.01, 14.14, 19.88], [-0.14, 14.1, 23.12], [-2.45, 6.97, 23.19], [-2.36, 11.81, 6.68], [-4.72, 9.45, 6.55], [-4.72, 9.45, 9.89], [-2.36, 11.81, 9.93], [-2.36, 11.81, 13.24], [-4.72, 9.45, 13.24], [-4.72, 9.45, 16.58], [-2.36, 11.81, 16.58], [-2.36, 11.79, 19.88], [-4.72, 9.44, 19.79], [-4.77, 9.41, 22.91], [-2.48, 11.76, 23.22], [-7.08, 7.09, 6.68], [-4.72, 14.17, 6.55], [-4.72, 14.17, 9.89], [-7.08, 7.09, 9.93], [-7.08, 7.08, 13.24], [-4.72, 14.17, 13.24], [-4.72, 14.17, 16.58], [-7.08, 7.08, 16.58], [-7.1, 7.1, 19.88], [-4.72, 14.17, 19.82], [-4.58, 14.25, 22.97], [-7.0, 7.09, 23.21], [-7.08, 11.81, 6.68], [-9.44, 9.45, 6.55], [-9.44, 9.45, 9.89], [-7.08, 11.81, 9.93], [-7.08, 11.81, 13.24], [-9.45, 9.45, 13.24], [0.0, 0.0, 16.58], [-7.08, 11.81, 16.58], [-7.14, 11.83, 19.92], [-9.43, 9.44, 20.02], [-9.19, 9.51, 23.6], [-6.96, 11.92, 23.26], [2.37, 7.09, 6.68], [0.0, 4.73, 6.55], [0.01, 4.73, 9.89], [2.36, 7.09, 9.93], [2.36, 7.08, 13.24], [0.0, 4.72, 13.24], [0.0, 4.72, 16.58], [2.36, 7.08, 16.58], [2.34, 7.09, 19.95], [0.01, 4.72, 20.04], [-0.05, 4.68, 23.89], [2.4, 7.13, 23.3], [-2.36, 2.36, 6.68], [0.0, 9.45, 6.55], [0.01, 9.45, 9.89], [-2.36, 2.37, 9.93], [-2.36, 2.36, 13.24], [0.0, 9.45, 13.24], [0.0, 9.45, 16.58], [-2.36, 2.36, 16.58], [-2.31, 2.34, 19.94], [-0.02, 9.44, 19.95], [-0.2, 9.41, 23.26], [2.33, 11.68, 23.25], [-6.19, 15.05, 44.65], [1.12, 4.98, 43.24], [-4.57, 13.46, 43.29], [-3.9, 15.66, 41.77], [-6.78, 12.82, 41.7], [-6.08, 15.02, 40.22], [-2.35, 14.06, 40.22], [-4.53, 13.44, 38.44], [1.14, 4.94, 38.44], [-6.74, 12.82, 36.66], [-3.91, 15.65, 36.66], [-2.32, 14.07, 35.18], [-6.1, 15.01, 35.18], [-4.51, 13.42, 33.69], [1.15, 4.92, 33.69], [-3.9, 15.64, 31.91], [-6.73, 12.81, 31.91], [-6.09, 15.02, 30.19], [-2.27, 14.12, 30.13], [1.16, 4.91, 28.7], [-4.48, 13.43, 28.69], [-3.92, 15.57, 27.07], [-6.7, 12.84, 27.16], [-6.21, 15.06, 25.8], [-5.24, 11.27, 44.65], [-7.39, 10.65, 43.24], [-3.63, 9.68, 43.29], [-2.95, 11.88, 41.77], [-5.83, 9.04, 41.7], [-5.14, 11.25, 40.22], [-1.41, 10.28, 40.22], [-3.58, 9.66, 38.44], [-7.36, 10.6, 38.44], [-5.8, 9.04, 36.66], [-2.96, 11.87, 36.66], [-1.38, 10.29, 35.18], [-5.16, 11.23, 35.18], [-3.57, 9.65, 33.69], [-7.35, 10.59, 33.69], [-2.95, 11.86, 31.91], [-5.78, 9.03, 31.91], [-5.2, 11.2, 30.14], [-1.38, 10.31, 30.21], [-7.34, 10.57, 28.51], [-3.54, 9.65, 28.64], [-2.92, 11.84, 27.21], [-5.69, 9.05, 26.97], [-5.02, 11.42, 25.68], [-4.3, 7.5, 44.65], [-6.44, 6.87, 43.24], [-2.68, 5.9, 43.29], [-2.01, 8.1, 41.77], [-4.89, 5.26, 41.7], [-4.19, 7.47, 40.22], [-0.46, 6.51, 40.22], [-2.64, 5.88, 38.44], [-6.41, 6.82, 38.44], [-4.85, 5.26, 36.66], [-2.02, 8.1, 36.66], [-0.43, 6.51, 35.18], [-4.21, 7.45, 35.18], [-2.62, 5.87, 33.69], [-6.4, 6.81, 33.69], [-2.01, 8.08, 31.91], [-4.84, 5.25, 31.91], [-4.25, 7.41, 30.07], [-0.46, 6.47, 30.21], [-6.42, 6.8, 28.47], [-2.58, 5.87, 28.59], [-1.91, 8.08, 27.17], [-4.79, 5.17, 26.97], [-4.02, 7.37, 25.71], [-3.35, 3.72, 44.65], [-0.77, 12.54, 43.24], [-1.74, 2.12, 43.29], [-1.06, 4.32, 41.77], [0.78, 10.93, 41.7], [-3.25, 3.69, 40.22], [0.48, 2.73, 40.22], [-1.69, 2.1, 38.44], [-0.75, 12.49, 38.44], [0.82, 10.93, 36.66], [-1.07, 4.32, 36.66], [0.51, 2.73, 35.18], [-3.27, 3.68, 35.18], [-1.68, 2.09, 33.69], [-0.73, 12.48, 33.69], [-1.06, 4.31, 31.91], [0.83, 10.92, 31.91], [-3.23, 3.66, 30.08], [0.52, 2.67, 30.11], [-0.75, 12.46, 28.62], [-1.63, 2.05, 28.58], [-0.93, 4.3, 27.0], [0.82, 10.81, 27.15], [-3.11, 3.45, 25.82], [2.31, 9.38, 44.65], [0.17, 8.76, 43.24], [-5.52, 17.24, 43.29], [-0.12, 0.55, 41.77], [1.73, 7.15, 41.7], [2.42, 9.36, 40.22], [-8.02, 8.39, 40.22], [-5.47, 17.22, 38.44], [0.2, 8.71, 38.44], [1.76, 7.15, 36.66], [-0.13, 0.54, 36.66], [-7.99, 8.4, 35.18], [2.4, 9.34, 35.18], [-5.46, 17.2, 33.69], [0.21, 8.7, 33.69], [-0.12, 0.53, 31.91], [1.77, 7.14, 31.91], [2.45, 9.36, 30.15], [-7.94, 8.4, 30.06], [0.18, 8.69, 28.73], [-5.42, 17.18, 28.63], [-0.09, 0.45, 26.92], [1.74, 7.11, 27.25], [2.33, 9.2, 25.72]], "relaxed_positions_A": [[-2.36, 7.09, 6.68], [-4.72, 4.73, 6.55], [-4.72, 4.73, 9.89], [-2.36, 7.09, 9.93], [-2.36, 7.08, 13.24], [-4.72, 4.72, 13.24], [-4.72, 4.72, 16.58], [-2.36, 7.08, 16.58], [-2.33, 7.02, 19.89], [-0.01, 14.14, 19.87], [-0.13, 14.09, 23.1], [-2.44, 6.96, 23.21], [-2.36, 11.81, 6.68], [-4.72, 9.45, 6.55], [-4.72, 9.45, 9.89], [-2.36, 11.81, 9.93], [-2.36, 11.81, 13.24], [-4.72, 9.45, 13.24], [-4.72, 9.45, 16.58], [-2.36, 11.81, 16.58], [-2.36, 11.78, 19.87], [-4.72, 9.44, 19.79], [-4.75, 9.4, 22.91], [-2.46, 11.75, 23.23], [-7.08, 7.09, 6.68], [-4.72, 14.17, 6.55], [-4.72, 14.17, 9.89], [-7.08, 7.09, 9.93], [-7.08, 7.08, 13.24], [-4.72, 14.17, 13.24], [-4.72, 14.17, 16.58], [-7.08, 7.08, 16.58], [-7.09, 7.1, 19.88], [-4.72, 14.17, 19.82], [-4.58, 14.24, 22.98], [-6.99, 7.09, 23.22], [-7.08, 11.81, 6.68], [-9.44, 9.45, 6.55], [-9.44, 9.45, 9.89], [-7.08, 11.81, 9.93], [-7.08, 11.81, 13.24], [-9.45, 9.45, 13.24], [0.0, 0.0, 16.58], [-7.08, 11.81, 16.58], [-7.14, 11.83, 19.93], [-9.43, 9.44, 20.03], [-9.19, 9.5, 23.63], [-6.95, 11.91, 23.28], [2.37, 7.09, 6.68], [0.0, 4.73, 6.55], [0.01, 4.73, 9.89], [2.36, 7.09, 9.93], [2.36, 7.08, 13.24], [0.0, 4.72, 13.24], [0.0, 4.72, 16.58], [2.36, 7.08, 16.58], [2.35, 7.09, 19.96], [0.01, 4.72, 20.01], [-0.04, 4.68, 24.01], [2.41, 7.12, 23.33], [-2.36, 2.36, 6.68], [0.0, 9.45, 6.55], [0.01, 9.45, 9.89], [-2.36, 2.37, 9.93], [-2.36, 2.36, 13.24], [0.0, 9.45, 13.24], [0.0, 9.45, 16.58], [-2.36, 2.36, 16.58], [-2.31, 2.35, 19.95], [-0.01, 9.44, 19.95], [-0.18, 9.4, 23.26], [2.34, 11.69, 23.28], [-6.19, 15.06, 44.65], [1.12, 4.98, 43.24], [-4.57, 13.46, 43.3], [-3.89, 15.66, 41.78], [-6.77, 12.82, 41.71], [-6.08, 15.03, 40.22], [-2.35, 14.06, 40.22], [-4.53, 13.44, 38.44], [1.14, 4.94, 38.44], [-6.74, 12.82, 36.67], [-3.91, 15.66, 36.67], [-2.32, 14.07, 35.18], [-6.1, 15.01, 35.18], [-4.51, 13.43, 33.69], [1.15, 4.93, 33.69], [-3.9, 15.64, 31.91], [-6.73, 12.81, 31.91], [-6.09, 15.02, 30.18], [-2.28, 14.12, 30.13], [1.15, 4.92, 28.71], [-4.48, 13.43, 28.7], [-3.91, 15.58, 27.14], [-6.7, 12.84, 27.21], [-6.18, 15.07, 25.85], [-5.24, 11.28, 44.65], [-7.39, 10.65, 43.24], [-3.63, 9.68, 43.3], [-2.95, 11.88, 41.78], [-5.83, 9.05, 41.71], [-5.14, 11.25, 40.22], [-1.41, 10.29, 40.22], [-3.58, 9.66, 38.44], [-7.36, 10.61, 38.44], [-5.8, 9.04, 36.67], [-2.96, 11.88, 36.67], [-1.38, 10.29, 35.18], [-5.15, 11.24, 35.18], [-3.57, 9.65, 33.69], [-7.35, 10.59, 33.69], [-2.95, 11.86, 31.91], [-5.78, 9.03, 31.91], [-5.2, 11.21, 30.13], [-1.38, 10.31, 30.2], [-7.34, 10.58, 28.54], [-3.54, 9.66, 28.66], [-2.92, 11.84, 27.25], [-5.7, 9.05, 27.04], [-5.03, 11.41, 25.72], [-4.3, 7.5, 44.65], [-6.44, 6.87, 43.24], [-2.68, 5.9, 43.3], [-2.01, 8.11, 41.78], [-4.89, 5.27, 41.71], [-4.19, 7.47, 40.22], [-0.46, 6.51, 40.22], [-2.64, 5.88, 38.44], [-6.41, 6.83, 38.44], [-4.85, 5.26, 36.67], [-2.02, 8.1, 36.67], [-0.43, 6.51, 35.18], [-4.21, 7.46, 35.18], [-2.62, 5.87, 33.69], [-6.4, 6.81, 33.69], [-2.01, 8.09, 31.91], [-4.84, 5.25, 31.91], [-4.24, 7.42, 30.08], [-0.45, 6.48, 30.19], [-6.42, 6.81, 28.52], [-2.59, 5.88, 28.63], [-1.93, 8.07, 27.22], [-4.79, 5.18, 27.06], [-4.05, 7.37, 25.75], [-3.35, 3.72, 44.65], [-0.77, 12.54, 43.24], [-1.74, 2.12, 43.3], [-1.06, 4.33, 41.78], [0.78, 10.93, 41.71], [-3.25, 3.69, 40.22], [0.48, 2.73, 40.22], [-1.69, 2.1, 38.44], [-0.75, 12.49, 38.44], [0.82, 10.93, 36.67], [-1.07, 4.32, 36.67], [0.51, 2.73, 35.18], [-3.27, 3.68, 35.18], [-1.68, 2.09, 33.69], [-0.73, 12.48, 33.69], [-1.06, 4.31, 31.91], [0.83, 10.92, 31.91], [-3.23, 3.66, 30.08], [0.52, 2.68, 30.1], [-0.76, 12.47, 28.64], [-1.64, 2.05, 28.62], [-0.95, 4.3, 27.06], [0.81, 10.82, 27.21], [-3.14, 3.47, 25.86], [2.31, 9.39, 44.65], [0.17, 8.76, 43.24], [-5.52, 17.24, 43.3], [-0.12, 0.55, 41.78], [1.73, 7.16, 41.71], [2.42, 9.36, 40.22], [-8.02, 8.4, 40.22], [-5.47, 17.22, 38.44], [0.2, 8.72, 38.44], [1.76, 7.15, 36.67], [-0.13, 0.54, 36.67], [-7.99, 8.4, 35.18], [2.4, 9.35, 35.18], [-5.46, 17.21, 33.69], [0.21, 8.7, 33.69], [-0.12, 0.53, 31.91], [1.77, 7.14, 31.91], [2.44, 9.36, 30.14], [-7.95, 8.41, 30.06], [0.17, 8.69, 28.74], [-5.43, 17.19, 28.65], [-0.1, 0.45, 27.0], [1.74, 7.12, 27.3], [2.32, 9.22, 25.76]], "largest_force_eV_per_A": 0.025}, "notes_on_the_results": {"warnings": ["NaErS₂'s bare levels, and so the dipole, are those of its partly filled plane, and may be far from a real surface's. So may the line-up, where the crystals hardly bond."]}, "run_times": ["structure search with the learned potential PET-MAD and D3 (192 atoms): 173 s on 16 vCPUs (AMD EPYC).", "r²SCAN+rVV10 potentials and edges of a bulk crystal in our DFT code, 2 runs (2 to 4 atoms): 5 to 7 s each on 16 vCPUs (AMD EPYC).", "HSE06 band edges of a bulk crystal in our DFT code (2 atoms): 7 s on 16 vCPUs (AMD EPYC).", "HSE06 band edges of a bulk crystal in our DFT code (4 atoms): 14 s on 16 vCPUs (AMD EPYC).", "r²SCAN+rVV10 relaxation of a slab in our DFT code, 3 runs (72 to 192 atoms): 46 to 1,247 s each on 16 vCPUs (AMD EPYC, Intel Xeon).", "r²SCAN+rVV10 single point of a slab in our DFT code, 3 runs (72 to 192 atoms): 33 to 295 s each on 16 vCPUs (Intel Xeon)."]}